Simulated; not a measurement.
{"material": "P6/mmm LaGa₂(0001) on R-3m Bi₂Te₃(0001)", "family": "metals on semiconductors and insulators", "design": {"substrate": "Bi2Te3", "film": "LaGa2", "fit": 1}, "method": "One abrupt interface between two stoichiometric slabs in vacuum, at 0 K, with the film strained to the substrate. Indices are on the axes of each space group's standard setting. Each crystal was relaxed beforehand in r²SCAN+rVV10 in VASP. The learned potential PET-MAD ranked its faces and endings, and with D3 chose the arrangement, and but for magnetic metals and some other magnets set the film's thinning and inner displacements and each slab's far face, which DFT holds as they are. r²SCAN+rVV10 in our DFT code (PAW, 480 eV, dipole correction) relaxed up to 6 Å on each side of the interface, and the same atoms of each slab alone, for up to three pairs of endings. The values are those of the pair with the highest work of separation less the cost of its two cuts, which is the potential's less what the bare slabs gain in DFT. Band edges are those of the unstrained bulk crystals in HSE06, plus any spin–orbit shift, lined up by the atoms' potentials in each slab's middle, and followed to the interface along any field there. The spin–orbit shifts of Bi₂Te₃ are HSE06's own, on that build. They're how far the whole zone's edges move, against the mean potential, when the coupling is turned on.", "check_against_measurements": {"summary": "The barriers were compared with published measurements on 249 pairs, whatever face was measured and with a pair's two barriers related by its measured gap, and were 0.45 eV off for electrons and 0.53 for holes (root mean square), with the largest misses on wide gaps. Their differences between two substrates under one metal beat predicting none, though for electrons only narrowly without the gaps of over 5 eV, but those between two metals on one substrate didn't: they were 0.44 eV off against 0.38, though 70% of those measured at 0.2 eV or more had the right sign. The works were compared with those of 62 pairs, mostly from liquid drops on ceramics or glass and then raised by 28% (the median by which the solid metals' calculated surface energies exceed their liquids' measured surface tensions), and were 0.76 J/m² too high on average, most of all on nitrides, SiC and diamond, and their differences were worse than predicting none (1.04 against 0.54 J/m²). The dipole is unchecked. Where two metals' barriers were calculated to differ by 0.65 eV or more, the measured difference was typically a third of that, so a ranking of metals is the calculation's, and may not hold in real contacts. The 25 electron barriers that were calculated at 0.6 eV or less, with 1.5 eV or more for holes, were 0.5 eV too low on average. About a fifth of the library was added after this comparison: most of its magnets, ordered alloys and semimetals, every crystal of over 24 atoms, and those with Pr, Nd or a noble gas. Eleven electron barriers with those metals, seven of them Cr's, were then 0.77 eV off, or 0.43 without Cr on BN, which was 2.2 eV too low. Three more were stopped unfinished.", "properties": {"electron barrier": {"bar": "missed, with an error in a change of substrate of 0.63 eV, against a bar of 0.40 and 1.31 for predicting no change", "least_change_taken_as_resolved": "0.65 eV"}, "hole barrier": {"bar": "missed, with an error in a change of substrate of 0.80 eV, against a bar of 0.40 and 1.71 for predicting no change", "least_change_taken_as_resolved": "0.8 eV"}}, "failed": {"a barrier's change between two metals on one substrate": "an error of 0.44 eV, against a bar of 0.40 and 0.38 for predicting no change", "work of separation": "an error in a change of 1.04 J/m², against a bar of 0.45 and 0.54 for predicting no change"}}, "known_limit": "Against measurements of liquid metals on crystals with a gap, this method's works of separation did worse than predicting no change. They are those of ideal, clean faces, and can be many times the measured ones, above all on diamond, SiC and nitrides. Our DFT code often warns that a k-mesh, which is shifted off Γ, lacks the crystal's symmetry. For 107 bulk crystals with that warning, the HSE06 gaps were within 0.1 eV of VASP's. Its effect on the slabs is untested.", "warnings": ["Nothing tests how far the two crystals would react in time, or whether this interface could be grown. Other faces, endings or oxygen contents can give very different values."], "caution": "Some of these results are doubtful; see the notes after them.", "substrate": {"formula": "Bi2Te3", "space_group": "R-3m", "lattice_lengths_A": [4.393, 4.393, 31.582], "face": "(0001)", "cells_in_the_ending": 1, "outer_planes_before_relaxing": "Te, Bi at 1.7 Å", "on_the_relaxed_bare_face": "each element's outermost atom lies at a depth of 0.0 Å for Te and 1.7 Å for Bi", "hse06_gap_eV": 0.08, "r2scan_rvv10_gap_without_spin_orbit_coupling_eV": 0.72, "spin_orbit_coupling_included": true, "bare_ionisation_energy_eV": 5.3, "bare_electron_affinity_eV": 5.21}, "film": {"formula": "LaGa2", "space_group": "P6/mmm", "lattice_lengths_A": [4.283, 4.283, 4.457], "face": "(0001)", "cells_in_the_ending": 1, "outer_planes_before_relaxing": "La, Ga₂ at 2.2 Å", "on_the_relaxed_bare_face": "each element's outermost atom lies at a depth of 0.0 Å for La and 1.9 Å for Ga", "note": "The lattice lengths are the unstrained crystal's, and the bare levels the strained film's.", "bare_work_function_eV": 3.3}, "fit": "1 cell of LaGa₂(0001) on 1 of Bi₂Te₃(0001), with [2-1-10] along [1-210], in 16.7 Å² and 24 atoms; the film is strained by +2.6% and +2.6% in the plane and −2.8% along its normal", "values": {"electron_barrier_eV": null, "hole_barrier_eV": null, "work_of_separation_J_per_m2": 1.81, "shortest_distance_across_A": 3.28, "interface_dipole_eV": null}, "standard_errors": {"electron_barrier_eV": null, "hole_barrier_eV": null, "interface_dipole_eV": null}, "definitions": {"electron_barrier_eV": "The substrate's conduction edge less the Fermi level.", "hole_barrier_eV": "The Fermi level less the substrate's valence edge.", "work_of_separation_J_per_m2": "The energy to part the interface into two relaxed slabs, with the film still strained.", "shortest_distance_across_A": "The shortest distance between an atom of the substrate and one of the film.", "interface_dipole_eV": "How far joining raises the film's levels against the substrate's, from where a common vacuum level puts them.", "standard_errors": "Rough allowances for tied endings, a field in a slab, charge in r²SCAN's bands or a semimetal's gap on the k-mesh. They aren't statistical, and leave out the method's own error."}, "search": ["the learned potential PET-MAD, with D3's dispersion, relaxed 32 placings of 2 pairs of endings, and has a work of separation of 2.07 J/m² for this one", "Bi₂Te₃ ends, before relaxing and in one cell of its face, in Te, Bi at 1.7 Å", "LaGa₂ ends, before relaxing and in one cell of its face, in La, Ga₂ at 2.2 Å"], "other_endings": null, "bonding": "shortest distance across 3.28 Å (La–Te, the film's atom first); contacts within 1.17 times their covalent radii and 0.7 Å of both atoms' shortest: La–Te 17.9 per nm² at 3.28–3.31 Å", "structure": {"cell_A": [[4.393, 0.0, 0.0], [-2.197, 3.805, 0.0], [0.0, 0.0, 56.0]], "symbols": "Te Bi Te Bi Te Te Bi Te Bi Te Te Bi Te Bi Te Ga Ga La Ga Ga La Ga Ga La", "substrate_atoms": 15, "positions_from_the_learned_potential_A": [[0.01, 0.0, 7.44], [2.2, 1.27, 9.15], [0.0, 2.54, 11.21], [0.0, 0.0, 13.25], [2.2, 1.27, 14.97], [0.0, 2.54, 17.98], [2.2, 3.8, 19.7], [2.2, 1.27, 21.74], [0.0, 2.54, 23.77], [2.2, 3.8, 25.49], [2.2, 1.27, 28.5], [-0.0, 2.54, 30.22], [2.19, 3.8, 32.37], [2.19, 1.27, 34.26], [-0.01, 2.53, 36.23], [2.19, 3.8, 48.56], [-0.01, 2.53, 48.56], [2.19, 1.27, 46.8], [4.38, 0.0, 44.66], [-0.01, 2.54, 44.66], [2.19, 1.27, 42.54], [2.19, 3.8, 40.19], [-0.01, 2.53, 40.58], [2.18, 1.26, 38.31]], "relaxed_positions_A": [[0.01, 0.0, 7.44], [2.2, 1.27, 9.15], [0.0, 2.54, 11.21], [0.0, 0.0, 13.25], [2.2, 1.27, 14.97], [0.0, 2.54, 17.98], [2.2, 3.8, 19.7], [2.2, 1.27, 21.74], [0.0, 2.54, 23.77], [2.2, 3.8, 25.49], [2.2, 1.27, 28.5], [0.0, 2.54, 30.22], [2.2, 3.81, 32.38], [2.19, 1.27, 34.26], [0.01, 2.53, 36.21], [2.18, 3.81, 48.68], [-0.02, 2.54, 48.68], [2.18, 1.28, 46.92], [4.37, 0.01, 44.79], [-0.02, 2.54, 44.79], [2.18, 1.27, 42.64], [2.19, 3.8, 40.3], [-0.01, 2.54, 40.53], [2.19, 1.27, 38.32]], "largest_force_eV_per_A": 0.03}, "notes_on_the_results": {"warnings": ["Spin–orbit coupling may close or invert Bi₂Te₃'s gap, so its edges may be out by a few tenths of an eV.", "The Fermi level has reached r²SCAN's own conduction band, whose carriers hold it back, so the barriers are less sure. The edges are read just behind the relaxed atoms.", "The comparison with measurements had no search of the whole zone, and took every spin–orbit shift from r²SCAN, so it doesn't test how the edges of Bi₂Te₃ are found here."], "why_null": "Values of electron_barrier_eV, hole_barrier_eV, interface_dipole_eV and other_endings that aren't known to be sound are left out."}, "run_times": ["structure search with the learned potential PET-MAD and D3 (24 atoms): 74 s on 16 vCPUs (AMD EPYC).", "r²SCAN+rVV10 potentials and edges of a bulk crystal in our DFT code (5 atoms): 7 s on 16 vCPUs (AMD EPYC).", "HSE06 band edges of a bulk crystal in our DFT code (5 atoms): 10 s on 16 vCPUs (AMD EPYC).", "r²SCAN+rVV10 relaxation of a slab in our DFT code, 2 runs (15 to 24 atoms): 18 to 111 s each on 16 vCPUs (AMD EPYC, Intel Xeon).", "r²SCAN+rVV10 single point of a slab in our DFT code, 2 runs (15 to 24 atoms): 22 to 145 s each on 16 vCPUs (AMD EPYC, Intel Xeon).", "r²SCAN+rVV10 relaxation of a slab in our DFT code, 3 runs (9 to 24 atoms): 77 to 340 s each on 16 vCPUs (Intel Xeon).", "r²SCAN+rVV10 single point of a slab in our DFT code, 3 runs (9 to 24 atoms): 40 to 388 s each on 16 vCPUs (Intel Xeon).", "HSE06 band edges of Bi₂Te₃, at listed points and over the zone, in our DFT code (5 atoms): 14 s on 16 vCPUs (AMD EPYC).", "HSE06 band edges of Bi₂Te₃ over the zone, without and with spin–orbit coupling, each started from r²SCAN, in our DFT code (5 atoms): 174 s on 16 vCPUs (Intel Xeon)."]}